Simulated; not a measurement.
{"formula": "In6SnTe10", "space_group": "C2", "property": "Bader charges", "method": {"name": "r²SCAN+rVV10, with Bader's analysis of the density", "program": "our DFT code", "known_error": "In our tests on over 100 crystals, our DFT code's and VASP's mean charges of an element differed by 0.01 e in the median, and by about 0.3 e at most, in perchlorates, where our DFT code's match a calculation with all the electrons."}, "notes": ["Sites are numbered by element in the order of the structure's list, and are given only where an element's atoms differ by 0.05 e or more.", "A Bader charge is not an oxidation state: in a salt it's usually smaller, and in an alloy it also counts how the atoms share the space.", "Our own script averages the atoms' charges, and gives any maximum of the density on a bond between two like atoms of a non-metal or metalloid to those atoms.", "The values leave out spin–orbit coupling.", "The remaining notes are on the crystal's structure and ground state.", "Without spin–orbit coupling, a narrow gap in r²SCAN+rVV10 of a compound of Sb, Te, Hg or Tl can be too wide as well as too narrow.", "With spin–orbit coupling a gap in r²SCAN+rVV10 is usually too narrow, so it needn't be nearer the real one than the gap without."], "caution": "The crystal's structure or ground state is in some doubt; see the notes after the results.", "values": {"mean_charges_e": {"In": 0.8, "Sn": 0.7, "Te": -0.55}, "charges_of_unlike_sites_e": {"Te1": -0.57, "Te2": -0.6, "Te3": -0.55, "Te4": -0.56, "Te5": -0.54, "Te6": -0.53, "Te7": -0.57, "Te8": -0.54, "Te9": -0.56, "Te10": -0.55, "Te11": -0.52}, "mean_basin_volumes_Å3": {"In": 23.1, "Sn": 28.3, "Te": 43.9}}, "structure": {"cell": {"a": 15.254, "b": 15.056, "c": 10.654, "beta": 90.38}, "sites": [["In", "4c", 0.0378, 0, 0.3295], ["In", "4c", 0.0424, 0.5184, 0.8251], ["In", "4c", 0.1388, 0.206, 0.5749], ["In", "4c", 0.2115, 0.5865, 0.1216], ["In", "4c", 0.2182, 0.8675, 0.1582], ["In", "4c", 0.2476, 0.6368, 0.7472], ["Sn", "4c", 0.1369, 0.3524, 0.2506], ["Te", "2a", 0, 0.3882, 0], ["Te", "2b", 0, 0.316, 0.5], ["Te", "4c", 0.0578, 0.8257, 0.2593], ["Te", "4c", 0.084, 0.1301, 0.1574], ["Te", "4c", 0.1042, 0.5492, 0.3296], ["Te", "4c", 0.1163, 0.6748, 0.9303], ["Te", "4c", 0.132, 0.0202, 0.5651], ["Te", "4c", 0.1625, 0.222, 0.8382], ["Te", "4c", 0.1821, 0.47, 0.666], ["Te", "4c", 0.2029, 0.9237, 0.9066], ["Te", "4c", 0.2214, 0.7718, 0.5695]], "relaxed_in": "r²SCAN+rVV10", "starting_structure": "a guess, made by putting other elements into another crystal's structure, and relaxing or resizing it with learned potentials"}, "ground_state": {"method": "r²SCAN+rVV10", "program": "our DFT code", "energy_above_hull_meV_per_atom": 0, "magnetic_order": "none"}, "notes_on_the_results": {"notes": ["The remaining notes are on the crystal's structure and ground state.", "The ground state's band edges weren't searched for again with spin–orbit coupling, so its gap with that may be too wide."]}, "run_times": {"this_property": ["Our DFT code, r²SCAN+rVV10 single point with Bader charges (34 atoms, 32 k-points): 2.9 min on 16 vCPUs (Intel Xeon)."]}}